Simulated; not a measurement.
{"formula": "Ca2Pd4GaSn3", "space_group": "P-4m2", "property": "plasma frequency and Fermi velocity", "method": {"name": "r²SCAN", "program": "The DFT code and BoltzTraP2 26.3.1", "known_error": "In our tests on 28 metals, its plasma frequencies missed the measured ones by 13% in the median and were mostly too high, most of all in the magnets Fe and FeSn, at 1.7 and 2.6 times the measured."}, "notes": ["BoltzTraP2 interpolated the bands from 616 irreducible k-points. The sums over the Fermi surface are at 300 K, without spin–orbit coupling. The plasma frequency is Drude's, unscreened. All electrons are taken to have one mean free path λ, which isn't calculated. Correlations that make electrons heavier are left out."], "values": {"plasma_frequency_eV": 5.2, "rms_fermi_velocity_1e5_m_per_s": 6.72, "resistivity_times_mean_free_path_1e-16_ohm_m2": 12.7, "lowest_plasma_frequency_eV": 4.16, "highest_plasma_frequency_eV": 5.65, "resistivity_times_mean_free_path_along_best_axis_1e-16_ohm_m2": 10.5, "resistivity_times_mean_free_path_along_worst_axis_1e-16_ohm_m2": 21.9}, "structure": {"cell": {"a": 4.421, "c": 10.961}, "sites": [["Ca", "2g", 0, 0.5, 0.2535], ["Pd", "1a", 0, 0, 0], ["Pd", "1b", 0.5, 0.5, 0], ["Pd", "2g", 0, 0.5, 0.6291], ["Ga", "1c", 0.5, 0.5, 0.5], ["Sn", "1d", 0, 0, 0.5], ["Sn", "2g", 0, 0.5, 0.8677]], "relaxed_in": "r²SCAN", "starting_structure": "a guess, made by putting other elements into a known structure and scaling its cell"}, "ground_state": {"method": "r²SCAN", "program": "dft", "energy_above_hull_meV_per_atom": 41, "magnetic_order": "none"}, "notes_on_the_results": {"notes": ["The plasma frequency is 5.65 eV in the ab plane and 4.16 along c, with a root mean square of 5.20. On their own k-mesh, these sums have 0.49 states per eV and atom at the Fermi level.", "The resistivity times λ is 10.5 × 10⁻¹⁶ Ω m² in the ab plane and 21.9 along c, with a harmonic mean of 12.7."]}, "run_times": {"this_property": ["r²SCAN single point with band energies (10 atoms, 200 k-points, bands at 50 k-points): 30 s on 4 vCPUs (AMD EPYC).", "r²SCAN single point with band energies, 6 runs (10 atoms, 200 k-points): from 11 s (bands at 105 k-points) to 71 s (bands at 616 k-points) on 16 vCPUs (AMD EPYC), summing to 3.6 min.", "BoltzTraP2, band interpolation and Boltzmann transport, 4 runs (10 atoms): from 7 s (8 bands, 50 irreducible k-points) to 13 s (10 bands, 616 irreducible k-points) on 4 vCPUs (AMD EPYC), summing to 37 s.", "Together these used 63 vCPU-minutes."]}}